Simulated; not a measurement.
{"formula": "Ra4TeSe3", "space_group": "Pmmm", "property": "electric field gradients and quadrupole couplings", "method": {"name": "r²SCAN+rVV10", "program": "dft", "known_error": "In our tests on 74 crystals, 83 quadrupole couplings of various elements lay typically 10% from the measured ones, and within 25% four times in five, though small ones can be far off."}, "notes": ["The gradients are for atoms at rest. Vzz is the tensor's principal value of largest size. A site's number counts its element's sites in the structure's order.", "Spin–orbit coupling is left out, which can move the gradients at and beside Te. In our tests it moved some heavy elements' by next to nothing, and Bi's in Bi₂Se₃ by over half.", "The remaining notes are on the crystal's structure and ground state.", "Nearly all the compounds of Ra from which the hull is built are copies of like elements' compounds, so a missing competing phase is likelier than usual.", "The gap in r²SCAN+rVV10 is typically 20 to 30% too narrow, by our tests.", "With spin–orbit coupling a gap in r²SCAN+rVV10 is usually too narrow, so it needn't be nearer the real one than the gap without."], "caution": "Some of these results are doubtful; see the notes after them.", "values": {"sites": {"Ra1": {"Vzz_1e21_V_per_m2": -7.46, "asymmetry": 0.19, "Vzz_axis": "along b (towards a neighbouring Te)"}, "Ra2": {"Vzz_1e21_V_per_m2": 4.1, "asymmetry": 0.15, "Vzz_axis": "along b (towards a neighbouring Se)"}, "Ra3": {"Vzz_1e21_V_per_m2": 2.87, "asymmetry": 0.41, "Vzz_axis": "along b (towards a neighbouring Se)"}, "Te": {"Vzz_1e21_V_per_m2": -2.07, "asymmetry": 0.86}, "Se1": {"Vzz_1e21_V_per_m2": 1.7, "asymmetry": 0.56}, "Se2": {"Vzz_1e21_V_per_m2": 0.26, "asymmetry": 0.6}}}, "structure": {"cell": {"a": 4.878, "b": 6.926, "c": 9.782}, "sites": [["Ra", "1a", 0, 0, 0], ["Ra", "1c", 0, 0, 0.5], ["Ra", "2t", 0.5, 0.5, 0.2624], ["Te", "1e", 0, 0.5, 0], ["Se", "1g", 0, 0.5, 0.5], ["Se", "2s", 0.5, 0, 0.253]], "relaxed_in": "r²SCAN+rVV10", "starting_structure": "a guess, made by putting other elements into another crystal's structure, with its cell estimated from like compounds, by learned potentials and a fit to DFT's volumes"}, "ground_state": {"method": "r²SCAN+rVV10", "program": "dft", "energy_above_hull_meV_per_atom": 18, "magnetic_order": "none"}, "notes_on_the_results": {"notes": ["We haven't compared a gradient at Ra1, Ra2 and Ra3 with measurement, so the known error doesn't cover it.", "Where the asymmetry is near 1, Vzz's sign and axis say little."]}, "run_times": {"this_property": ["r²SCAN+rVV10 single point with electric field gradients (8 atoms, 120 k-points): 30 s on 4 vCPUs (Intel Xeon)."]}}